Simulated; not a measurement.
{"formula": "Ba2CdSi2O7", "space_group": "P-42_1m", "property": "band gap", "method": {"name": "HSE06, without phonons or spin–orbit coupling, but for the values that name the coupling", "program": "dft", "known_error": "In our tests on crystals other than halides to which it gave 4 to 6 eV, HSE06 missed 14 measured band gaps by 0.4 eV on average, nearly always too narrow, and 28 edges of absorption by as much, either way."}, "values": {"band_gap_eV": 5.05, "gap_type": "indirect", "valence_top_at": "Z", "conduction_bottom_at": "Γ", "least_direct_gap_eV": 5.44, "least_direct_gap_at": "Γ", "band_gap_with_spin_orbit_eV": 5.05}, "structure": {"cell": {"a": 8.499, "c": 5.382}, "sites": [["Ba", "4e", 0.1655, 0.6655, 0.4904], ["Cd", "2a", 0, 0, 0], ["Si", "4e", 0.3669, 0.8669, 0.0549], ["O", "2c", 0, 0.5, 0.8578], ["O", "4e", 0.3585, 0.8585, 0.7576], ["O", "8f", 0.0757, 0.2076, 0.8008]], "relaxed_in": "r²SCAN", "starting_structure": "a guess, made by putting other elements into another crystal's structure, and relaxing or resizing it with learned potentials"}, "ground_state": {"method": "r²SCAN", "program": "dft", "energy_above_hull_meV_per_atom": 0, "band_gap_eV": 3.94, "magnetic_order": "none"}, "notes_on_the_results": {"notes": ["Spin–orbit coupling doesn't change the gap in r²SCAN on this structure, and so is taken not to change HSE06's."]}, "run_times": {"this_property": ["HSE06 single point (24 atoms, 16 k-points): 23 s on 16 vCPUs (Intel Xeon).", "r²SCAN+SOC single point with band energies (24 atoms, 24 k-points, with a search for the band edges over many further k-points): 3.7 min on 16 vCPUs (Intel Xeon).", "Together these used 65 vCPU-minutes.", "Of these, the runs added for a study of the band edges with spin–orbit coupling (methods run: r²SCAN+SOC) used 59 vCPU-minutes.", "A calculation may also rest on runs that weren't added for it."]}}